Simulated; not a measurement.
{"material": "amorphous Si₅₉Sc₂₄Ta₁₂Sr₅ oxynitride with 8% N", "family": "silicate, aluminate and oxynitride glasses", "design": {"Al": 0, "Mg": 0, "Sr": 5, "La": 0, "Y": 0, "Sc": 24, "Ta": 12, "Ti": 0, "nitrogen": 8}, "nominal_atomic_percent": {"Si": 20.94, "Sc": 8.52, "Ta": 4.26, "Sr": 1.77, "O": 59.34, "N": 5.16}, "method": "One small cell of this glass, which a learned potential quenched from the melt. r²SCAN in the DFT code relaxed the atoms without spin, in a cell whose volume the potential had set, and HSE06 was run on the result. A gap lies between a cell's highest filled and lowest empty levels at Γ, so tail and defect states count. The formation energy is from the elements' crystals and O₂ and N₂ molecules, with no correction. The quench is many orders of magnitude faster than any real melt's, and the glass has no hydrogen or pores, so a deposited film may be denser or lighter. This composition may crystallise, unmix or lose nitrogen when it is really melted.", "check_against_measurements": "None of these values has been checked against measurements.", "atoms_in_the_cell": {"N": 5, "O": 48, "Sc": 7, "Si": 17, "Sr": 1, "Ta": 4}, "shows_crystalline_order": false, "formation_energy_ev_per_atom": -2.889, "r2scan_gap_ev": 3.114, "hse06_gap_ev": 4.077, "relaxation": {"converged": true, "steps": 8, "energy_change_ev": -0.167, "largest_force_left_ev_per_angstrom": 0.041}, "structure_from_the_learned_potential": {"cubic_cell_side_angstrom": 10.472, "positions_angstrom": {"N": [[5.243, 0.13, 4.416], [2.776, 8.48, 2.541], [8.558, 7.77, 7.883], [2.527, 8.047, 7.642], [9.424, 1.995, 2.722]], "O": [[1.695, 6.112, 1.833], [8.054, 10.253, 1.986], [3.105, 1.364, 3.466], [8.463, 2.234, 7.364], [0.748, 4.087, 3.146], [9.831, 8.217, 5.451], [4.255, 4.65, 10.039], [5.859, 8.154, 0.69], [0.891, 8.563, 9.731], [1.803, 6.31, 4.53], [2.316, 2.908, 7.137], [4.394, 0.1, 1.574], [4.278, 6.223, 1.929], [8.481, 1.09, 5.011], [8.786, 2.4, 9.91], [7.143, 8.943, 5.819], [4.644, 9.197, 6.545], [4.616, 3.592, 2.528], [8.302, 5.088, 8.792], [7.527, 7.484, 3.107], [6.105, 6.575, 8.467], [3.801, 1.984, 10.222], [3.496, 5.199, 6.656], [5.652, 0.373, 9.661], [0.727, 1.575, 8.853], [0.006, 9.861, 2.999], [0.296, 1.611, 6.28], [2.493, 9.28, 5.044], [7.574, 5.729, 6.429], [6.4, 0.674, 7.058], [8.72, 7.822, 0.441], [6.415, 5.182, 1.11], [2.467, 0.315, 7.19], [10.218, 0.487, 0.598], [6.122, 5.354, 3.754], [6.739, 2.334, 3.519], [6.333, 2.893, 9.823], [8.174, 10.411, 9.371], [4.414, 3.069, 5.419], [3.224, 9.838, 9.74], [10.069, 6.515, 3.355], [8.626, 3.786, 4.677], [3.15, 7.349, 10.394], [0.473, 3.002, 0.688], [8.957, 4.439, 1.793], [0.215, 5.101, 6.872], [4.745, 3.128, 7.946], [9.234, 10.118, 7.064]], "Sc": [[8.978, 4.271, 6.759], [8.224, 5.599, 3.467], [5.154, 6.427, 10.237], [9.487, 8.872, 9.375], [7.871, 4.147, 0.036], [1.742, 6.235, 6.594], [0.721, 8.371, 4.009]], "Si": [[10.303, 1.858, 10.177], [2.421, 8.469, 9.319], [4.697, 3.198, 9.587], [8.676, 8.664, 6.46], [10.195, 3.382, 2.09], [9.586, 0.382, 2.13], [1.479, 1.573, 7.401], [4.238, 0.408, 10.443], [2.987, 9.334, 6.626], [3.718, 3.62, 6.809], [5.348, 5.05, 2.372], [8.298, 2.334, 3.976], [5.913, 10.07, 5.93], [0.994, 5.693, 3.245], [2.932, 7.123, 1.585], [9.23, 1.123, 6.426], [7.646, 6.372, 7.97]], "Sr": [[5.393, 6.639, 5.832]], "Ta": [[4.844, 2.194, 3.855], [7.444, 8.478, 1.571], [7.121, 1.265, 8.792], [3.643, 10.026, 3.288]]}}, "structure_relaxed_by_dft": {"cubic_cell_side_angstrom": 10.472, "positions_angstrom": {"N": [[5.2, 0.097, 4.427], [2.774, 8.489, 2.56], [8.6, 7.754, 7.893], [2.524, 8.042, 7.651], [9.404, 2.008, 2.715]], "O": [[1.708, 6.102, 1.852], [8.05, 10.265, 1.959], [3.094, 1.388, 3.433], [8.473, 2.244, 7.375], [0.728, 4.099, 3.157], [9.846, 8.238, 5.459], [4.276, 4.652, 9.992], [5.888, 8.139, 0.638], [0.901, 8.582, 9.741], [1.781, 6.328, 4.539], [2.291, 2.919, 7.157], [4.435, 0.116, 1.585], [4.292, 6.244, 1.919], [8.488, 1.111, 5.01], [8.77, 2.373, 9.92], [7.146, 8.919, 5.815], [4.659, 9.193, 6.578], [4.595, 3.615, 2.511], [8.318, 5.087, 8.782], [7.493, 7.472, 3.055], [6.116, 6.572, 8.453], [3.829, 1.976, 10.216], [3.501, 5.174, 6.643], [5.686, 0.354, 9.667], [0.721, 1.583, 8.87], [10.465, 9.886, 3.023], [0.303, 1.592, 6.287], [2.511, 9.307, 5.064], [7.592, 5.737, 6.431], [6.416, 0.66, 7.059], [8.734, 7.782, 0.464], [6.413, 5.186, 1.081], [2.478, 0.318, 7.222], [10.243, 0.491, 0.618], [6.126, 5.342, 3.73], [6.71, 2.313, 3.557], [6.34, 2.876, 9.815], [8.181, 10.376, 9.414], [4.396, 3.029, 5.419], [3.249, 9.84, 9.747], [10.066, 6.534, 3.34], [8.609, 3.808, 4.641], [3.139, 7.345, 10.408], [0.464, 3.013, 0.695], [8.949, 4.447, 1.785], [0.201, 5.1, 6.844], [4.744, 3.096, 7.936], [9.213, 10.133, 7.061]], "Sc": [[8.976, 4.268, 6.726], [8.217, 5.631, 3.409], [5.126, 6.457, 10.191], [9.49, 8.824, 9.426], [7.858, 4.153, 0.012], [1.715, 6.206, 6.577], [0.716, 8.405, 4.032]], "Si": [[10.302, 1.857, 10.198], [2.425, 8.477, 9.331], [4.711, 3.196, 9.576], [8.685, 8.669, 6.48], [10.188, 3.393, 2.095], [9.572, 0.388, 2.131], [1.474, 1.564, 7.418], [4.268, 0.404, 10.453], [2.995, 9.336, 6.648], [3.707, 3.592, 6.814], [5.352, 5.068, 2.345], [8.281, 2.346, 3.973], [5.926, 10.05, 5.939], [0.982, 5.702, 3.253], [2.928, 7.136, 1.609], [9.228, 1.139, 6.434], [7.659, 6.372, 7.973]], "Sr": [[5.395, 6.626, 5.843]], "Ta": [[4.807, 2.224, 3.819], [7.446, 8.491, 1.542], [7.143, 1.223, 8.811], [3.629, 10.033, 3.307]]}}, "run_times": ["a learned potential's quench at 7 K/ps in LAMMPS, 4 melts to a run, 4 runs (400 atoms): 2,706 to 3,769 s each on 4 vCPUs (AMD EPYC, Intel Xeon).", "a learned potential's quench of 6 small cells in LAMMPS (81 atoms): 255 s on 4 vCPUs (AMD EPYC).", "r²SCAN relaxation, 6 runs (77 to 82 atoms): 57 to 88 s each on 16 vCPUs (Intel Xeon).", "r²SCAN single point, 6 runs (77 to 82 atoms): 6 to 17 s each on 16 vCPUs (AMD EPYC, Intel Xeon).", "HSE06 single point, 6 runs (77 to 82 atoms): 25 to 49 s each on 16 vCPUs (Intel Xeon)."]}